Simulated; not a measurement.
{"series": "Adsorption of NHx on 4H-SiC(0001), with one OH on each top Si atom", "what_changes": "the number of H", "about": "These values are gathered from the members' own records, and the series may have further members that aren't given here. A pair of members is compared in the methods that have both. The methods disagree on it if two put it in opposite orders, each by more than any stated margin, and it's otherwise too close to tell if one is within that margin. Signs are counted likewise. A percentage is null where the mean size is within the margin. Agreement between methods doesn't show that they're right.", "quantities": [{"quantity": "adsorption energy, in eV", "methods_and_checks": ["Plane-wave PAW DFT, with one adsorbate in a periodic slab's cell. A learned potential proposed the poses, r²SCAN+rVV10 relaxed the best, and the other functionals took its lowest structure, which they relaxed again on metals and left as it was elsewhere, so another form may be lower in them. Each value is for the lowest structure found in which the adsorbate stays whole, counted from the clean slab and the free adsorbate, and is negative for binding. A member that reacted in every start, or in effect in its lowest structure, is missing. Reactions weren't searched for and no barrier was calculated, so a member with no remark on a lower product may be only metastable too. Members can also differ in their cell, as each one's coverage shows, and unlike surfaces in their slab's thickness and in how fully they're ended."], "members": [{"member": "N", "note": "1.0 per nm²; no bond to the surface; the search also met a lower product of a reaction, at -1.42 eV in r²SCAN+rVV10; its class is unchecked against measurements", "r²SCAN+rVV10": -0.08, "rev-vdW-DF2": -0.08, "RPBE-D3": -0.07, "HSE06-D3": -0.06, "ωB97M-V": -0.07}, {"member": "NH2", "note": "1.0 per nm²; hydrogen-bonded; its class is unchecked against measurements", "r²SCAN+rVV10": -0.35, "rev-vdW-DF2": -0.36, "RPBE-D3": -0.27, "HSE06-D3": -0.31, "ωB97M-V": -0.27}, {"member": "NH3", "note": "1.0 per nm²; hydrogen-bonded; its class is unchecked against measurements", "r²SCAN+rVV10": -0.46, "rev-vdW-DF2": -0.44, "RPBE-D3": -0.37, "HSE06-D3": -0.45, "ωB97M-V": -0.39}], "agreement": {"margin": 0.05, "all methods": {"on_each_member's_sign": {"agree": 3, "disagree": 0}, "on_each_pair's_order": {"agree": 3, "disagree": 0}}, "rev-vdW-DF2 against r²SCAN+rVV10": {"on_each_member's_sign": {"agree": 3, "disagree": 0}, "on_each_pair's_order": {"agree": 3, "disagree": 0}, "mean_difference": 0.00333, "mean_absolute_difference_as_percent_of_the_mean_size": 3.4, "mean_absolute_difference_in_changes_between_members_as_percent_of_their_mean_size": 7.9}, "RPBE-D3 against r²SCAN+rVV10": {"on_each_member's_sign": {"agree": 3, "disagree": 0}, "on_each_pair's_order": {"agree": 3, "disagree": 0}, "mean_difference": 0.06, "mean_absolute_difference_as_percent_of_the_mean_size": 20.2, "mean_absolute_difference_in_changes_between_members_as_percent_of_their_mean_size": 21.1}, "HSE06-D3 against r²SCAN+rVV10": {"on_each_member's_sign": {"agree": 3, "disagree": 0}, "on_each_pair's_order": {"agree": 3, "disagree": 0}, "mean_difference": 0.0233, "mean_absolute_difference_as_percent_of_the_mean_size": 7.9, "mean_absolute_difference_in_changes_between_members_as_percent_of_their_mean_size": 7.9}, "ωB97M-V against r²SCAN+rVV10": {"on_each_member's_sign": {"agree": 3, "disagree": 0}, "on_each_pair's_order": {"agree": 3, "disagree": 0}, "mean_difference": 0.0533, "mean_absolute_difference_as_percent_of_the_mean_size": 18.0, "mean_absolute_difference_in_changes_between_members_as_percent_of_their_mean_size": 18.4}}}]}